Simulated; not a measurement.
{"formula": "Zn4B6O12Te", "space_group": "I-43m", "property": "lattice thermal conductivity", "of": {"temperature_K": 300}, "method": {"name": "the phonons' Boltzmann equation with three-phonon, four-phonon and isotope scattering, and wave-like tunnelling between branches, on forces from r²SCAN", "program": "The DFT code, phono3py 4.13 and FourPhonon 1.3, with our own scripts for the force constants and the isotopes' scattering", "known_error": "In our test of r²SCAN near 300 K on 44 crystals that are bonded in three dimensions, it lay typically 13% above single crystals' measured values and 50% above polycrystals', and one in ten was off by a factor of 2. Our tests used an earlier version of our scripts."}, "notes": ["The conductivity is a mean over directions, for the perfect lattice as it is at 0 K, whether or not that survives to this temperature.", "The force constants were fitted to the forces in 48 randomly displaced supercells, with Born charges found by perturbation theory with r²SCAN.", "The strongest bonds set the cubic forces' share, which says little of a loosely held atom.", "The carriers' medians are weighted by the heat that each mode carries, and that of the free path needn't be the product of the other two. These medians follow whichever modes still carry the heat, so more scattering can raise them.", "Branches are counted from the lowest at each wavevector.", "The phonons' mesh has 343 wavevectors, and a listed mode's share of the heat is that of all its equivalent wavevectors together. The modes nearest Γ also stand for the longer waves that the mesh misses, so their shares, and those of the lowest frequencies, depend on the mesh.", "Tunnelling between branches is in the conductivity, and is left out of the shares of the heat and of the medians.", "The crystal is taken as perfectly ordered, and any mixing of its elements on one kind of site, as in a solid solution, would usually lower the conductivity, and greatly if their masses differ widely.", "Wavevectors q are in the reciprocal axes of the conventional cell.", "The values leave out spin–orbit coupling.", "The remaining notes are on the crystal's structure and ground state.", "The gap in r²SCAN is typically 20 to 30% too narrow, by our tests.", "With spin–orbit coupling a gap in r²SCAN is usually too narrow, so it needn't be nearer the real one than the gap without."], "values": {"conductivity_W_per_m_K": 14, "isotopically_pure_conductivity_W_per_m_K": 15, "conductivity_in_100_nm_grains_W_per_m_K": 5.5, "frequency_below_which_heat_is_carried_in_100_nm_grains_cm-1": {"50%": 128, "90%": 606}, "percent_of_heat_by_the_lowest_three_branches_in_100_nm_grains": 39, "lattice_thermal_diffusivity_mm2_per_s": 6.0, "isochoric_heat_capacity_MJ_per_m3_K": 2.39, "heat_carriers": {"median_free_path_nm": null, "median_speed_km_per_s": 3.7, "median_lifetime_ps": null, "percent_of_heat_capacity_that_carries_half_the_heat": null}, "frequency_below_which_heat_is_carried_cm-1": {"50%": 52, "90%": 314}, "percent_of_heat_by_frequency_cm-1": {"0 to 100": 75, "100 to 200": 11, "200 to 300": 3, "300 to 400": 2, "400 to 500": 2, "500 to 600": 3, "over 600": 4}, "percent_of_heat_by_branch": {"1": 40, "2": 26, "3": 9, "4": 2, "5": 1, "6": 5, "7 to 69": 16}, "modes_that_carry_the_most_heat": [{"branch": 1, "at": "q = (1/7, 1/7, 0)", "equivalent_wavevectors": 12, "frequency_cm-1": 34, "speed_km_per_s": 3.7, "lifetime_ps": null, "percent_of_heat": null}, {"branch": 2, "at": "q = (1/7, 1/7, 0)", "equivalent_wavevectors": 12, "frequency_cm-1": 38, "speed_km_per_s": 4.0, "lifetime_ps": null, "percent_of_heat": null}, {"branch": 3, "at": "q = (1/7, 1/7, 0)", "equivalent_wavevectors": 12, "frequency_cm-1": 67, "speed_km_per_s": 5.9, "lifetime_ps": null, "percent_of_heat": null}, {"branch": 1, "at": "q = (2/7, 1/7, 1/7)", "equivalent_wavevectors": 24, "frequency_cm-1": 57, "speed_km_per_s": 2.9, "lifetime_ps": null, "percent_of_heat": null}, {"branch": 2, "at": "q = (2/7, 1/7, 1/7)", "equivalent_wavevectors": 24, "frequency_cm-1": 58, "speed_km_per_s": 2.7, "lifetime_ps": null, "percent_of_heat": null}, {"branch": 1, "at": "q = (2/7, 0, 0)", "equivalent_wavevectors": 6, "frequency_cm-1": 52, "speed_km_per_s": 3.3, "lifetime_ps": null, "percent_of_heat": null}, {"branch": 2, "at": "q = (2/7, 0, 0)", "equivalent_wavevectors": 6, "frequency_cm-1": 52, "speed_km_per_s": 3.3, "lifetime_ps": null, "percent_of_heat": null}, {"branch": 6, "at": "q = (2/7, 1/7, 1/7)", "equivalent_wavevectors": 24, "frequency_cm-1": 128, "speed_km_per_s": 5.4, "lifetime_ps": null, "percent_of_heat": null}], "heat_capacity_weighted_anharmonic_linewidth_percent_of_frequency": 1.0, "cubic_forces_at_classical_thermal_displacements_percent_of_harmonic": 12, "four_phonon_percent_of_heat_carrying_phonons_scattering": 4, "tunnelling_percent_of_conductivity": 3}, "structure": {"cell": {"a": 7.751}, "sites": [["Zn", "8c", 0.1872, 0.1872, 0.1872], ["B", "12d", 0.25, 0.5, 0], ["O", "24g", 0.145, 0.145, 0.4334], ["Te", "2a", 0, 0, 0]], "relaxed_in": "r²SCAN", "starting_structure": "a guess, made by putting other elements into another crystal's structure, and relaxing or resizing it with learned potentials"}, "ground_state": {"method": "r²SCAN", "program": "dft", "energy_above_hull_meV_per_atom": 1, "magnetic_order": "none"}, "notes_on_the_results": {"notes": ["The isotopes' scattering is by Tamura's formula, with each atom's density of modes from our own sum over 14,492 wavevectors, in place of phono3py's widths. The Boltzmann equation's time includes two further solutions that were made as checks.", "The conductivity may not be converged, since in the relaxation-time approximation it changes by 19% between a coarser mesh of phonons and this one.", "In a piezoelectric crystal single modes' lifetimes are sensitive to the dynamical quadrupoles, which are left out. So the listed modes have no lifetimes or shares of the heat, and only the speed is given for the carriers.", "The conductivity would be 4% higher without four-phonon scattering, and unchanged in the relaxation-time approximation.", "Our own correction for the longest sound waves, which phono3py's mesh samples poorly, gives 24% of the conductivity.", "The grains' walls are taken to scatter every phonon. The conductivity in grains includes 0.44 W/(m K) of tunnelling, which was calculated again with the walls' scattering added to the modes' widths.", "Tunnelling isn't calculated again for the mean values without four-phonon scattering and with one isotope of each element, but is held at 0.44 W/(m K).", "By the fitted force constants, the lowest optical mode at Γ is 100 cm⁻¹, with 48% of its kinetic energy on Zn and 40% on Te; and the lowest mode of the waves that double the cell, at N, is 71 cm⁻¹, with 54% of its kinetic energy on Te and 39% on Zn. A mode can be low because its atoms are heavy, so these shares needn't show which atom is held most loosely.", "A separate calculation of its harmonic spectrum, by frozen waves, found no imaginary mode at its own wavevectors."]}, "run_times": {"this_property": ["Drawing of randomly displaced supercells: 2 s on 4 vCPUs (AMD EPYC).", "r²SCAN single point, 44 runs: from 8 s (92 atoms, 4 k-points) to 23 s (115 atoms, 9 k-points) on 16 vCPUs (AMD EPYC), summing to 9.0 min.", "r²SCAN single point, 8 runs: from 10 s to 14 s (both of those: 69 atoms, 4 k-points) on 4 vCPUs (AMD EPYC), summing to 97 s.", "r²SCAN DFPT permittivity and Born charges with their ground state (23 atoms, 4×4×4 k-mesh, further k-points of its own for the field's response): 13 s on 16 vCPUs (AMD EPYC).", "phono3py and FourPhonon, phonon Boltzmann transport with three-phonon scattering and randomly sampled four-phonon processes, after a fit of force constants to given forces (23 atoms, 343 three-phonon q-points): 3.3 min on 16 vCPUs (Intel Xeon).", "Together these used 3.4 vCPU-hours."]}}